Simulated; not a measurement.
{"property": "how strain changes a point defect's energies", "host": "wurtzite GaN", "formula": "GaN", "defect": "a vacancy of Ga paired with a vacancy of N", "symbol": "v_Ga–v_N", "method": "Plane-wave PAW DFT, in a supercell of 300 sites with one k-point at Γ, Gaussian smearing of 0.01 eV and no symmetry, at 0 K and without vibrations, dispersion or spin–orbit coupling. Each charge starts from its own lowest site, structure and spin, which a search of many sites, rebonded shapes and random moves had found in r²SCAN and HSE06, without strain and with an older build. HSE06 relaxed the atoms to 0.005 eV/Å without strain, and to 0.01 at each strain of the series. DD-r²SCAN and r²SCAN each moved the atoms again, without strain. Each method has its own lattice and elastic constants, and its cutoff's middle is 510 eV in HSE06, 570 eV in DD-r²SCAN and 570 eV in r²SCAN. DD-r²SCAN is a dielectric-dependent global hybrid on r²SCAN, whose 18.4% of exact exchange is the inverse of r²SCAN's optical permittivity. G₀W₀ gives only the slope of the host's gap, on r²SCAN's orbitals and lattice and among 6×6×2 k-points, and warned that its gap or screening isn't converged. Each relaxed cell was searched for lower electronic states, with an open shell's net spin held. A strained one starts from the unstrained structure and magnetic order, so another form may come lower under strain. Dipoles come from the stress less the perfect supercell's, averaged over the defect's own symmetry. Charged formation energies have Kumagai and Oba's correction, with r²SCAN's static permittivity and its slope in the strain. Their dipoles take the band edge's own slope, in place of the program's estimated offset.", "known_error": "Against measurements, and as a share of their mean size, HSE06 missed the volumes of 12 dopants in Si, Ge, GaAs and diamond by 20% on average, the pressure shifts of 16 levels in Si, Ge, GaAs and InP by 19%, and the traceless dipoles of 6 defects in Si and diamond by 26%, with every clear sign right. Most of those levels' shifts are largely the band's own. No other host was checked, and so no oxide or nitride.", "definitions": "Strain and stress are positive in tension. The conventional cell's a lies along x and its b in the plane of x and y, and tensors are listed as xx, yy, zz, yz, xz and xy. The elastic dipole is minus the formation energy's slope in the strain, with the atoms' chemical potentials fixed. The relaxation volume is that energy's slope in the pressure, where 1 Å³ is 6.24 meV/GPa. It's the crystal's change of volume at a fixed number of sites. An atom's listed neighbours are only its nearest, and may leave out bonds that are over about a tenth longer. So these volumes and the series leave out the new site that a vacancy's atom may take elsewhere, which its formation volume and enthalpy would include. A charged defect's values depend on where its electrons go, and have the Fermi level tied to the valence band's top unless they name the conduction band. Where a strain splits either edge, dipoles and slopes take its mean, while the series takes the highest valence state and the lowest conduction one. Under biaxial strain the crystal is a film on the named plane with a free face, and under uniaxial stress a bar along the named direction with free sides, both by linear elasticity. Slopes are for the printed orientation under each equivalent plane or direction. The series takes at each sign the one that lowers the energy most, as if the defect could turn. Each charge is oriented and turned by itself, so the difference of two charges' printed slopes needn't be a level's. The values hold only for the printed form and its copies under the host's symmetry. Any form on an unlike site or along an unlike bond (basal instead of along c, or the reverse) wasn't strained, though it can lie close in energy and have slopes of the other sign.", "notes": ["By the search it can also take the charge +1, +2 and +3, at which it wasn't strained."], "host_crystal": {"space_group": "P6_3mc", "a_b_c_Å": {"HSE06": [3.185, 3.185, 5.178], "DD-r²SCAN": [3.171, 3.171, 5.157], "r²SCAN": [3.184, 3.184, 5.184]}, "volume_per_atom_Å3": {"HSE06": 11.37, "DD-r²SCAN": 11.23, "r²SCAN": 11.38}, "bulk_modulus_GPa": {"HSE06": 199, "DD-r²SCAN": 209, "r²SCAN": 196}, "elastic_constants_in_HSE06_GPa": {"C11": 368, "C12": 134, "C13": 96, "C33": 402, "C44": 101, "C66": 117}, "band_gap_eV": {"HSE06": 3.22, "DD-r²SCAN": 3.81, "r²SCAN": 2.37}, "gap_under_pressure_meV_per_GPa": {"HSE06": 38.6, "DD-r²SCAN": 37.6, "r²SCAN": 35.7, "G₀W₀": 46.2}, "dipole_to_add_per_unit_charge_for_the_conduction_band_in_HSE06_eV": [5.9, 5.9, 11.2, 0.0, 0.0, 0.0]}, "states": [{"charge": 0, "net_spin_μB": 0, "structure_in_HSE06": {"point_group_within_0.1_Å": "m", "in_words": "A site of N, which in the perfect crystal has 4 neighbours at a mean 1.95 Å, is empty, with 3 Ga at 2.34 to 2.42 Å from its middle. A site of Ga, which in the perfect crystal has 4 neighbours at a mean 1.95 Å, is empty, with 3 N at 2.09 to 2.10 Å from its middle. The host's other largest moves are Ga by 0.47 Å, Ga by 0.39 Å and Ga by 0.39 Å.", "nearest_atoms_Å": ["N -0.78 -2.44 -0.38", "N -2.50 0.55 -0.38", "N -0.78 -0.45 2.42", "Ga 2.69 -0.67 0.46", "Ga 0.76 2.66 0.46", "Ga 0.75 0.43 -2.73"]}, "elastic_dipole_eV": {"HSE06": [9.7, 11.2, 9.9, 0.7, 1.2, -1.3], "DD-r²SCAN": [9.5, 11.0, 9.8, 0.7, 1.2, -1.3], "r²SCAN": [8.6, 10.0, 9.1, 0.7, 1.3, -1.3]}, "relaxation_volume_Å3": {"HSE06": 8.3, "DD-r²SCAN": 7.7, "r²SCAN": 7.5}, "slopes_of_the_formation_energy": {"meV_per_%_of_biaxial_strain": {"(0 0 1)": {"HSE06": -161, "DD-r²SCAN": -158, "r²SCAN": -144}}, "meV_per_%_of_strain_under_uniaxial_stress": {"[1 0 0], [1 1 0]": {"HSE06": -45, "DD-r²SCAN": -43, "r²SCAN": -39}, "[0 1 0]": {"HSE06": -75, "DD-r²SCAN": -73, "r²SCAN": -68}}}}, {"charge": -1, "net_spin_μB": 1, "structure_in_HSE06": {"point_group_within_0.04_Å": "1", "in_words": "A site of N, which in the perfect crystal has 4 neighbours at a mean 1.95 Å, is empty, with 3 Ga at 1.83 to 1.86 Å from its middle. A site of Ga, which in the perfect crystal has 4 neighbours at a mean 1.95 Å, is empty, with 3 N at 2.07 to 2.21 Å from its middle. The largest moments, in μB, are 0.74 on N.", "nearest_atoms_Å": ["Ga 1.48 -1.82 0.28", "Ga -1.50 -1.81 0.28", "Ga 0.00 -0.95 -2.17", "N -1.69 1.91 -0.36", "N 0.02 0.92 2.39", "N 1.80 1.97 -0.40"]}, "elastic_dipole_eV": {"HSE06": [-5.7, 0.8, -0.8, 1.8, 0.6, -0.2], "DD-r²SCAN": [-6.5, 0.3, -1.4, 1.8, 0.6, -0.2], "r²SCAN": [-7.6, -0.2, -1.6, 1.7, 0.8, -0.2]}, "relaxation_volume_Å3": {"HSE06": -1.5, "DD-r²SCAN": -1.9, "r²SCAN": -2.5}, "relaxation_volume_with_the_Fermi_level_at_the_conduction_band_Å3": {"HSE06": -7.7, "DD-r²SCAN": -8.0, "r²SCAN": -8.3}, "slopes_of_the_formation_energy": {"meV_per_%_of_biaxial_strain": {"(0 0 1)": {"HSE06": 45, "DD-r²SCAN": 55, "r²SCAN": 70}}, "meV_per_%_of_strain_under_uniaxial_stress": {"[1 0 0]": {"HSE06": 59, "DD-r²SCAN": 64, "r²SCAN": 72}, "[1 1 0]": {"HSE06": -4, "DD-r²SCAN": -2, "r²SCAN": 1}, "[0 1 0]": {"HSE06": -8, "DD-r²SCAN": -6, "r²SCAN": -3}}}}, {"charge": -2, "net_spin_μB": 0, "structure_in_HSE06": {"point_group_within_0.1_Å": "3m", "in_words": "A site of Ga, which in the perfect crystal has 4 neighbours at a mean 1.95 Å, is empty, with 3 N at 2.10 Å from its middle. A site of N, which in the perfect crystal has 4 neighbours at a mean 1.95 Å, is empty, with 3 Ga at 1.83 Å from its middle.", "nearest_atoms_Å": ["Ga 1.50 -0.87 1.58", "Ga 0.00 1.73 1.58", "Ga -1.50 -0.87 1.58", "N 1.72 -0.99 -1.65", "N 0.00 1.99 -1.65", "N -1.72 -0.99 -1.65"]}, "elastic_dipole_eV": {"HSE06": [-4.6, -4.6, 3.1, 0.0, 0.0, 0.0], "DD-r²SCAN": [-5.5, -5.5, 2.7, 0.0, 0.0, 0.0], "r²SCAN": [-5.9, -5.9, 2.2, 0.0, 0.0, 0.0]}, "relaxation_volume_Å3": {"HSE06": -1.6, "DD-r²SCAN": -2.1, "r²SCAN": -2.6}, "relaxation_volume_with_the_Fermi_level_at_the_conduction_band_Å3": {"HSE06": -14.0, "DD-r²SCAN": -14.1, "r²SCAN": -14.0}, "slopes_of_the_formation_energy": {"meV_per_%_of_biaxial_strain": {"(0 0 1)": {"HSE06": 107, "DD-r²SCAN": 123, "r²SCAN": 128}}, "meV_per_%_of_strain_under_uniaxial_stress": {"[1 0 0], [1 1 0], [0 1 0]": {"HSE06": 36, "DD-r²SCAN": 41, "r²SCAN": 43}}}}], "levels": [{"transition": "(0/-1)", "above_the_valence_band_eV": {"HSE06": 1.41, "DD-r²SCAN": 1.42, "r²SCAN": 0.65}, "growth_of_its_distance_from_the_valence_band_meV_per_GPa": {"HSE06": -61, "DD-r²SCAN": -60, "r²SCAN": -63}, "growth_of_its_distance_from_the_conduction_band_meV_per_GPa": {"HSE06": 100, "DD-r²SCAN": 98, "r²SCAN": 99}}, {"transition": "(-1/-2)", "notes": ["These charges' lowest forms are different centres, on unlike sites, along unlike axes or with their parts exchanged. So this level and its shifts hold only if the defect can move from one to the other."], "above_the_valence_band_eV": {"HSE06": 1.83, "DD-r²SCAN": 2.12, "r²SCAN": 1.34}, "growth_of_its_distance_from_the_valence_band_meV_per_GPa": {"HSE06": 0, "DD-r²SCAN": -1, "r²SCAN": 0}, "growth_of_its_distance_from_the_conduction_band_meV_per_GPa": {"HSE06": 39, "DD-r²SCAN": 39, "r²SCAN": 36}}], "agreement_of_the_methods": "Each of the defect's volumes and slopes has 3 methods. Of the 16 that aren't close to zero, they agree on every sign, and their range is a median 12% of the largest size. They agree on the order of the charges' volumes.", "series_in_HSE06": {"hydrostatic_pressure": {"volume_change_%": [-1.5, 0.0, 1.5], "pressure_GPa": [3.09, 0.0, -2.88], "band_gap_eV": [3.341, 3.225, 3.11], "charge_0": {"change_in_formation_energy_meV": [144, 0, -163], "mean_distance_from_an_empty_site_of_N_to_its_neighbours_Å": [2.334, 2.363, 2.39], "mean_distance_from_an_empty_site_of_Ga_to_its_neighbours_Å": [2.059, 2.095, 2.131]}, "charge_-1": {"change_in_formation_energy_meV": [-44, 0, 15], "mean_distance_from_an_empty_site_of_N_to_its_neighbours_Å": [1.821, 1.846, 1.871], "mean_distance_from_an_empty_site_of_Ga_to_its_neighbours_Å": [2.081, 2.117, 2.152]}, "charge_-2": {"change_in_formation_energy_meV": [-47, 0, 16], "mean_distance_from_an_empty_site_of_Ga_to_its_neighbours_Å": [2.061, 2.097, 2.133], "mean_distance_from_an_empty_site_of_N_to_its_neighbours_Å": [1.807, 1.834, 1.86]}, "(0/-1)_above_the_valence_band_eV": [1.225, 1.412, 1.59], "(-1/-2)_between_different_centres_above_the_valence_band_eV": [1.828, 1.831, 1.833]}, "biaxial_strain_on_(0 0 1)": {"strain_%": [-2.0, -1.0, 0.0, 1.0, 2.0], "stress_GPa": [-9.77, -4.71, 0.0, 4.37, 8.4], "volume_change_per_unit_strain": 1.52, "band_gap_eV": [3.321, 3.282, 3.225, 3.094, 2.944], "rise_of_the_valence_top_beyond_its_mean_slope_meV": [15, 4, 0, 62, 137], "charge_0": {"change_in_formation_energy_meV": [217, 135, 0, -185, -414], "mean_distance_from_an_empty_site_of_N_to_its_neighbours_Å": [2.304, 2.334, 2.363, 2.391, 2.42], "mean_distance_from_an_empty_site_of_Ga_to_its_neighbours_Å": [2.02, 2.058, 2.095, 2.134, 2.173]}, "charge_-1": {"change_in_formation_energy_meV": [-213, -76, 0, -41, -142], "mean_distance_from_an_empty_site_of_N_to_its_neighbours_Å": [1.801, 1.823, 1.846, 1.869, 1.893], "mean_distance_from_an_empty_site_of_Ga_to_its_neighbours_Å": [2.04, 2.079, 2.117, 2.154, 2.191]}, "charge_-2": {"change_in_formation_energy_meV": [-368, -146, 0, -45, -174], "mean_distance_from_an_empty_site_of_Ga_to_its_neighbours_Å": [2.019, 2.057, 2.097, 2.139, 2.181], "mean_distance_from_an_empty_site_of_N_to_its_neighbours_Å": [1.78, 1.805, 1.834, 1.864, 1.897]}, "(0/-1)_above_the_valence_band_eV": [0.983, 1.201, 1.412, 1.556, 1.684], "(-1/-2)_between_different_centres_above_the_valence_band_eV": [1.676, 1.76, 1.831, 1.826, 1.799]}, "uniaxial_stress_along_[1 0 0]_unless_another_is_named": {"strain_%": [-1.0, 0.0, 1.0], "stress_GPa": [-3.15, 0.0, 3.02], "volume_change_per_unit_strain": 0.52, "band_gap_eV": [3.206, 3.225, 3.166], "rise_of_the_valence_top_beyond_its_mean_slope_meV": [39, 0, 36], "charge_0": {"direction": ["[1 0 0]", null, "[0 1 0]"], "change_in_formation_energy_meV": [36, 0, -86], "mean_distance_from_an_empty_site_of_N_to_its_neighbours_Å": [2.354, 2.363, 2.375], "mean_distance_from_an_empty_site_of_Ga_to_its_neighbours_Å": [2.083, 2.095, 2.109]}, "charge_-1": {"direction": ["[1 0 0]", null, "[0 1 0]"], "change_in_formation_energy_meV": [-110, 0, -50], "mean_distance_from_an_empty_site_of_N_to_its_neighbours_Å": [1.837, 1.846, 1.853], "mean_distance_from_an_empty_site_of_Ga_to_its_neighbours_Å": [2.1, 2.117, 2.126]}, "charge_-2": {"change_in_formation_energy_meV": [-124, 0, -44], "mean_distance_from_an_empty_site_of_Ga_to_its_neighbours_Å": [2.084, 2.097, 2.111], "mean_distance_from_an_empty_site_of_N_to_its_neighbours_Å": [1.824, 1.834, 1.844]}, "(0/-1)_above_the_valence_band_eV": [1.266, 1.412, 1.448], "(-1/-2)_between_different_centres_above_the_valence_band_eV": [1.816, 1.831, 1.836]}}, "run_times": ["HSE06 relaxation and search for lower states of the perfect supercell, in the DFT code (300 atoms): 44 s on one H100.", "HSE06 relaxation and search for lower states, in the DFT code, 2 runs (298 atoms): 45 to 49 s each on one H200.", "HSE06 relaxations and searches for lower states under strain of the perfect supercell, in the DFT code, 4 runs (300 atoms): 83 to 145 s each on one H200.", "HSE06 relaxations and searches for lower states under strain, in the DFT code, 2 runs (298 atoms): 324 to 339 s each on one H200.", "HSE06 relaxation and search for lower states, in the DFT code (298 atoms): 45 s on one H100.", "HSE06 relaxations and searches for lower states under strain, in the DFT code (298 atoms): 340 s on one H100.", "DD-r²SCAN relaxation and search for lower states of the perfect supercell, in the DFT code (300 atoms): 58 s on one H200.", "DD-r²SCAN relaxation and search for lower states, in the DFT code, 3 runs (298 atoms): 63 to 70 s each on one H200.", "r²SCAN relaxation and search for lower states of the perfect supercell, in the DFT code (300 atoms): 103 s on 32 vCPUs (AMD EPYC).", "r²SCAN relaxation and search for lower states, in the DFT code, 3 runs (298 atoms): 76 to 142 s each on 32 vCPUs (AMD EPYC, Intel Xeon)."]}